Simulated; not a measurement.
{"series": "Ions by the loss of F from CHFₙ, in the gas", "what_changes": "the number of F ligands, n", "about": "These values are gathered from the members' own records, and the series may have further members that aren't given here. A pair of members is compared in the methods that have both. The methods disagree on it if two put it in opposite orders, each by more than any stated margin, and it's otherwise too close to tell if one is within that margin. Signs are counted likewise. A percentage is null where the mean size is within the margin. Agreement between methods doesn't show that they're right.", "quantities": [{"quantity": "the threshold at 0 K of dissociative attachment, with the electron on what is lost, in eV", "methods_and_checks": ["A threshold is the least energy that an electron has to bring for the parts at rest, with no barrier or resonance calculated, and a negative one means that the step gives out energy. Single points in PySCF, in a triple-zeta basis with diffuse functions (quadruple zeta for CCSD(T)), on ωB97X-D3(BJ) structures, with a shared spin–orbit shift and, unless the value is vertical, zero-point energy. A member may never have been made. Each ion has the lowest form that any start reached. Other isomers weren't searched for, and may lie lower. Thresholds of attachment aren't checked against measurements."], "members": [{"member": "e⁻ + CHF2 → CHF + F⁻", "ωB97M-V": 1.45, "PBE0-D3(BJ)": 1.88, "r²SCAN-D4": 1.83, "B2GP-PLYP-D3(BJ)": 1.55, "CCSD(T)": 1.41}, {"member": "e⁻ + CHF3 → CHF2 + F⁻", "ωB97M-V": 2.11, "PBE0-D3(BJ)": 2.06, "r²SCAN-D4": 1.99, "B2GP-PLYP-D3(BJ)": 1.96, "CCSD(T)": 2.08}], "agreement": {"margin": 0.05, "all methods": {"on_each_member's_sign": {"agree": 2, "disagree": 0}, "on_each_pair's_order": {"agree": 1, "disagree": 0}}, "PBE0-D3(BJ) against ωB97M-V": {"on_each_member's_sign": {"agree": 2, "disagree": 0}, "on_each_pair's_order": {"agree": 1, "disagree": 0}, "mean_difference": 0.19, "mean_absolute_difference_as_percent_of_the_mean_size": 13.5, "mean_absolute_difference_in_changes_between_members_as_percent_of_their_mean_size": 72.7}, "r²SCAN-D4 against ωB97M-V": {"on_each_member's_sign": {"agree": 2, "disagree": 0}, "on_each_pair's_order": {"agree": 1, "disagree": 0}, "mean_difference": 0.13, "mean_absolute_difference_as_percent_of_the_mean_size": 14.0, "mean_absolute_difference_in_changes_between_members_as_percent_of_their_mean_size": 75.8}, "B2GP-PLYP-D3(BJ) against ωB97M-V": {"on_each_member's_sign": {"agree": 2, "disagree": 0}, "on_each_pair's_order": {"agree": 1, "disagree": 0}, "mean_difference": -0.025, "mean_absolute_difference_as_percent_of_the_mean_size": 7.0, "mean_absolute_difference_in_changes_between_members_as_percent_of_their_mean_size": 37.9}, "CCSD(T) against ωB97M-V": {"on_each_member's_sign": {"agree": 2, "disagree": 0}, "on_each_pair's_order": {"agree": 1, "disagree": 0}, "mean_difference": -0.035, "mean_absolute_difference_as_percent_of_the_mean_size": 2.0, "mean_absolute_difference_in_changes_between_members_as_percent_of_their_mean_size": 1.5}}}]}